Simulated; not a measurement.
{"material": "Fm-3m PbSe(100) on Pnna GeAsSe(001)", "family": "junctions of semiconductors and insulators", "design": {"substrate": "GeAsSe", "film": "PbSe", "fit": 1}, "method": "One abrupt interface between two stoichiometric slabs in vacuum, at 0 K, with the film strained to the substrate. Indices are on the axes of each space group's standard setting. Each crystal was relaxed beforehand in r²SCAN+rVV10 in VASP. The learned potential PET-MAD ranked its faces and endings, and with D3 chose the arrangement, and but for magnetic metals and some other magnets set the film's thinning and inner displacements and each slab's far face, which DFT holds as they are. r²SCAN+rVV10 in our DFT code (PAW, 480 eV, dipole correction) relaxed up to 6 Å on each side of the interface, and the same atoms of each slab alone, for up to three pairs of endings. The values are those of the pair with the highest work of separation less the cost of its two cuts, which is the potential's less what the bare slabs gain in DFT. Band edges are those of the unstrained bulk crystals in HSE06, plus any spin–orbit shift, lined up by the atoms' potentials in each slab's middle, and followed to the interface along any field there. The spin–orbit shifts of PbSe are HSE06's own, on that build. They're how far the whole zone's edges move, against the mean potential, when the coupling is turned on. The spin–orbit shifts of GeAsSe are from r²SCAN in VASP.", "check_against_measurements": {"summary": "The valence offsets were compared with published measurements on 103 pairs, whatever face was measured, and the conduction offsets on 40, many of them derived from measured gaps. They were 0.91 and 0.93 eV off (root mean square). Half of the valence offsets were within 0.38 eV, but 19 missed by over 1 eV, and the worst by 3.9 eV. Sorted afterwards, those with a face that is said to be made neutral by a partly filled plane, or with a warning of a field, did no better than predicting no change, and those with a gap of over 6 eV were about 1.2 eV off. The work and the dipole are unchecked. About a fifth of the library was added after this comparison: most of its magnets, ordered alloys and semimetals, every crystal of over 24 atoms, and those with Pr, Nd or a noble gas.", "properties": {"valence offset": {"bar": "missed, with a mean error in a change of 0.92 eV, against a bar of 0.35 and 1.76 for predicting no change", "least_change_taken_as_resolved": "0.95 eV"}, "conduction offset": {"bar": "missed, with a mean error in a change of 0.70 eV, against a bar of 0.35 and 1.42 for predicting no change", "least_change_taken_as_resolved": "0.95 eV"}}}, "known_limit": "Our DFT code often warns that a k-mesh, which is shifted off Γ, lacks the crystal's symmetry. For 107 bulk crystals with that warning, the HSE06 gaps were within 0.1 eV of VASP's. Its effect on the slabs is untested.", "warnings": ["Nothing tests how far the two crystals would react in time, or whether this interface could be grown. Other faces, endings or oxygen contents can give very different values."], "caution": "Some of these results are doubtful; see the notes after them.", "substrate": {"formula": "GeAsSe", "space_group": "Pnna", "lattice_lengths_A": [5.091, 10.189, 11.843], "face": "(001)", "cells_in_the_ending": 1, "outer_planes_before_relaxing": "As₂Se₂, Ge₃ at 1.6 Å, Ge at 1.8 Å", "on_the_relaxed_bare_face": "each element's outermost atom lies at a depth of 0.0 Å for Se, 0.3 Å for As and 1.5 Å for Ge", "hse06_gap_eV": 2.21, "r2scan_rvv10_gap_without_spin_orbit_coupling_eV": 1.83, "spin_orbit_coupling_included": true, "bare_ionisation_energy_eV": 6.01, "bare_electron_affinity_eV": 3.8}, "film": {"formula": "PbSe", "space_group": "Fm-3m", "lattice_lengths_A": [6.145, 6.145, 6.145], "face": "(100)", "cells_in_the_ending": 1, "outer_planes_before_relaxing": "PbSe, PbSe at 3.1 Å", "on_the_relaxed_bare_face": "each element's outermost atom lies at a depth of 0.0 Å for Se and 0.1 Å for Pb", "note": "The lattice lengths are the unstrained crystal's, and the bare levels the strained film's.", "hse06_gap_eV": 0.15, "r2scan_rvv10_gap_without_spin_orbit_coupling_eV": 0.57, "spin_orbit_coupling_included": true, "bare_ionisation_energy_eV": 4.7, "bare_electron_affinity_eV": 4.55}, "fit": "5 cells of PbSe(100) on 2 of GeAsSe(001), with [031] along [100], in 103.7 Å² and 176 atoms; the film is strained by +4.9% and +4.8% in the plane and −1.4% along its normal", "values": {"valence_offset_eV": 1.26, "conduction_offset_eV": -0.8, "work_of_separation_J_per_m2": 0.31, "shortest_distance_across_A": 3.38, "interface_dipole_eV": -0.06, "alignment": "straddling (type I), with the lower conduction edge in PbSe and the higher valence edge in PbSe"}, "standard_errors": {}, "definitions": {"valence_offset_eV": "The film's valence edge less the substrate's.", "conduction_offset_eV": "The film's conduction edge less the substrate's.", "work_of_separation_J_per_m2": "The energy to part the interface into two relaxed slabs, with the film still strained.", "shortest_distance_across_A": "The shortest distance between an atom of the substrate and one of the film.", "interface_dipole_eV": "How far joining raises the film's levels against the substrate's, from where a common vacuum level puts them."}, "search": ["the learned potential PET-MAD, with D3's dispersion, relaxed 32 placings, and has a work of separation of 0.33 J/m² for this one", "GeAsSe ends, before relaxing and in one cell of its face, in As₂Se₂, Ge₃ at 1.6 Å, Ge at 1.8 Å", "PbSe ends, before relaxing and in one cell of its face, in PbSe, PbSe at 3.1 Å"], "other_endings": [], "bonding": "shortest distance across 3.38 Å (Se–Se, the film's atom first); contacts within 1.17 times their covalent radii and 0.7 Å of both atoms' shortest: none", "structure": {"cell_A": [[10.182, 0.0, 0.0], [0.0, 10.189, 0.0], [0.0, 0.0, 60.48]], "symbols": "Se Se As As Ge Ge Ge Ge As As Se Se Se Se As As Ge Ge Ge Ge As As Se Se Se Se As As Ge Ge Ge Ge As As Se Se Se Se As As Ge Ge Ge Ge As As Se Se Se Se As As Ge Ge Ge Ge As As Se Se Se Se As As Ge Ge Ge Ge As As Se Se Se Se As As Ge Ge Ge Ge As As Se Se Se Se As As Ge Ge Ge Ge As As Se Se Pb Se Pb Se Pb Se Pb Se Pb Se Pb Se Pb Se Pb Se Pb Se Pb Se Pb Se Pb Se Pb Se Pb Se Pb Se Pb Se Pb Se Pb Se Pb Se Pb Se Pb Se Pb Se Pb Se Pb Se Pb Se Pb Se Pb Se Pb Se Pb Se Pb Se Pb Se Pb Se Pb Se Pb Se Pb Se Pb Se Pb Se Pb Se Pb Se Pb Se", "substrate_atoms": 96, "positions_from_the_learned_potential_A": [[4.74, 1.58, 7.41], [2.9, 8.61, 7.41], [0.4, 5.96, 7.68], [2.15, 4.23, 7.68], [3.82, 10.19, 8.89], [1.52, 7.64, 9.08], [1.03, 2.56, 9.08], [3.82, 5.1, 9.29], [0.41, 9.31, 10.49], [2.15, 0.88, 10.48], [4.72, 3.49, 10.76], [2.92, 6.7, 10.76], [0.36, 6.69, 13.38], [2.18, 3.5, 13.38], [4.69, 0.87, 13.62], [2.95, 9.32, 13.62], [1.27, 5.09, 14.87], [3.6, 2.55, 15.05], [4.04, 7.64, 15.05], [1.27, 0.0, 15.22], [4.69, 4.22, 16.47], [2.95, 5.97, 16.47], [0.36, 8.6, 16.71], [2.18, 1.59, 16.71], [4.73, 1.59, 19.31], [2.91, 8.6, 19.31], [0.4, 5.97, 19.54], [2.15, 4.22, 19.54], [3.82, 0.0, 20.79], [1.5, 7.64, 20.97], [1.05, 2.55, 20.97], [3.82, 5.09, 21.14], [0.4, 9.32, 22.39], [2.15, 0.87, 22.39], [4.73, 3.5, 22.63], [2.91, 6.69, 22.63], [0.39, 6.68, 25.21], [2.22, 3.5, 25.27], [4.69, 0.87, 25.57], [2.97, 9.28, 25.54], [1.29, 5.11, 26.72], [3.56, 2.53, 26.98], [4.06, 7.64, 27.01], [1.23, 10.17, 27.05], [4.67, 4.2, 28.39], [2.93, 5.95, 28.38], [0.31, 8.59, 28.55], [2.12, 1.52, 28.6], [9.83, 1.58, 7.41], [7.99, 8.61, 7.41], [5.49, 5.96, 7.68], [7.24, 4.23, 7.68], [8.91, 10.19, 8.89], [6.61, 7.64, 9.08], [6.12, 2.56, 9.08], [8.91, 5.1, 9.29], [5.5, 9.31, 10.49], [7.24, 0.88, 10.48], [9.81, 3.49, 10.76], [8.02, 6.7, 10.76], [5.46, 6.69, 13.38], [7.27, 3.5, 13.38], [9.78, 0.87, 13.62], [8.04, 9.32, 13.62], [6.36, 5.09, 14.87], [8.69, 2.55, 15.05], [9.13, 7.64, 15.05], [6.36, 0.0, 15.22], [9.78, 4.22, 16.47], [8.04, 5.97, 16.47], [5.46, 8.6, 16.71], [7.27, 1.59, 16.71], [9.82, 1.59, 19.31], [8.0, 8.6, 19.31], [5.49, 5.97, 19.54], [7.24, 4.22, 19.54], [8.91, 0.0, 20.79], [6.59, 7.64, 20.97], [6.14, 2.55, 20.97], [8.91, 5.09, 21.14], [5.49, 9.32, 22.39], [7.24, 0.87, 22.39], [9.82, 3.5, 22.63], [8.0, 6.69, 22.63], [5.43, 6.67, 25.32], [7.22, 3.5, 25.24], [9.76, 0.85, 25.44], [8.0, 9.3, 25.48], [6.35, 5.06, 26.78], [8.69, 2.56, 26.85], [9.13, 7.61, 26.86], [6.39, 10.19, 27.13], [9.81, 4.2, 28.29], [8.07, 5.94, 28.32], [5.5, 8.6, 28.66], [7.37, 1.59, 28.59], [6.97, 0.11, 53.04], [8.22, 7.53, 53.07], [8.08, 7.33, 50.22], [7.16, 0.33, 50.22], [7.05, 0.2, 46.97], [8.07, 7.33, 46.97], [8.07, 7.33, 43.94], [7.05, 0.2, 43.94], [7.05, 0.2, 40.91], [8.07, 7.33, 40.91], [8.07, 7.33, 37.88], [7.05, 0.2, 37.88], [6.99, 0.21, 34.65], [8.19, 7.28, 34.64], [7.91, 7.4, 31.75], [7.2, 0.09, 31.81], [9.01, 4.18, 53.04], [0.07, 1.42, 53.07], [10.11, 1.21, 50.22], [9.19, 4.4, 50.22], [9.09, 4.28, 46.97], [10.11, 1.22, 46.97], [10.11, 1.22, 43.94], [9.09, 4.28, 43.94], [9.09, 4.28, 40.91], [10.11, 1.22, 40.91], [10.11, 1.22, 37.88], [9.09, 4.28, 37.88], [9.01, 4.29, 34.63], [0.05, 1.17, 34.6], [9.9, 1.27, 31.74], [9.24, 4.18, 31.79], [2.9, 2.15, 53.04], [4.14, 9.57, 53.07], [4.0, 9.37, 50.22], [3.08, 2.37, 50.22], [2.98, 2.24, 46.97], [4.0, 9.37, 46.97], [4.0, 9.37, 43.94], [2.98, 2.24, 43.94], [2.98, 2.24, 40.91], [4.0, 9.37, 40.91], [4.0, 9.37, 37.88], [2.98, 2.24, 37.88], [2.93, 2.29, 34.65], [4.13, 9.33, 34.65], [3.84, 9.51, 31.77], [3.16, 2.23, 31.81], [4.94, 6.22, 53.04], [6.18, 3.46, 53.07], [6.04, 3.25, 50.22], [5.12, 6.44, 50.22], [5.02, 6.32, 46.97], [6.04, 3.26, 46.97], [6.04, 3.26, 43.94], [5.02, 6.32, 43.94], [5.02, 6.32, 40.91], [6.04, 3.26, 40.91], [6.04, 3.26, 37.88], [5.02, 6.32, 37.88], [4.97, 6.35, 34.63], [6.16, 3.21, 34.64], [5.87, 3.38, 31.74], [5.18, 6.26, 31.75], [0.86, 8.26, 53.04], [2.11, 5.49, 53.07], [1.97, 5.29, 50.22], [1.05, 8.48, 50.22], [0.94, 8.35, 46.97], [1.96, 5.3, 46.97], [1.96, 5.3, 43.94], [0.94, 8.35, 43.94], [0.94, 8.35, 40.91], [1.96, 5.3, 40.91], [1.96, 5.3, 37.88], [0.94, 8.35, 37.88], [0.88, 8.39, 34.65], [2.1, 5.25, 34.66], [1.8, 5.39, 31.79], [1.13, 8.29, 31.83]], "relaxed_positions_A": [[4.74, 1.58, 7.41], [2.9, 8.61, 7.41], [0.4, 5.96, 7.68], [2.15, 4.23, 7.68], [3.82, 10.19, 8.89], [1.52, 7.64, 9.08], [1.03, 2.56, 9.08], [3.82, 5.1, 9.29], [0.41, 9.31, 10.49], [2.15, 0.88, 10.48], [4.72, 3.49, 10.76], [2.92, 6.7, 10.76], [0.36, 6.69, 13.38], [2.18, 3.5, 13.38], [4.69, 0.87, 13.62], [2.95, 9.32, 13.62], [1.27, 5.09, 14.87], [3.6, 2.55, 15.05], [4.04, 7.64, 15.05], [1.27, 0.0, 15.22], [4.69, 4.22, 16.47], [2.95, 5.97, 16.47], [0.36, 8.6, 16.71], [2.18, 1.59, 16.71], [4.73, 1.59, 19.31], [2.91, 8.6, 19.31], [0.4, 5.97, 19.54], [2.15, 4.22, 19.54], [3.82, 0.0, 20.79], [1.5, 7.64, 20.97], [1.05, 2.55, 20.97], [3.82, 5.09, 21.14], [0.4, 9.32, 22.39], [2.15, 0.87, 22.39], [4.73, 3.5, 22.63], [2.91, 6.69, 22.63], [0.39, 6.7, 25.21], [2.23, 3.48, 25.28], [4.69, 0.87, 25.58], [2.98, 9.29, 25.55], [1.29, 5.11, 26.7], [3.56, 2.52, 27.0], [4.06, 7.65, 27.02], [1.23, 10.17, 27.06], [4.67, 4.21, 28.4], [2.92, 5.95, 28.38], [0.3, 8.58, 28.55], [2.13, 1.51, 28.62], [9.83, 1.58, 7.41], [7.99, 8.61, 7.41], [5.49, 5.96, 7.68], [7.24, 4.23, 7.68], [8.91, 10.19, 8.89], [6.61, 7.64, 9.08], [6.12, 2.56, 9.08], [8.91, 5.1, 9.29], [5.5, 9.31, 10.49], [7.24, 0.88, 10.48], [9.81, 3.49, 10.76], [8.02, 6.7, 10.76], [5.46, 6.69, 13.38], [7.27, 3.5, 13.38], [9.78, 0.87, 13.62], [8.04, 9.32, 13.62], [6.36, 5.09, 14.87], [8.69, 2.55, 15.05], [9.13, 7.64, 15.05], [6.36, 0.0, 15.22], [9.78, 4.22, 16.47], [8.04, 5.97, 16.47], [5.46, 8.6, 16.71], [7.27, 1.59, 16.71], [9.82, 1.59, 19.31], [8.0, 8.6, 19.31], [5.49, 5.97, 19.54], [7.24, 4.22, 19.54], [8.91, 0.0, 20.79], [6.59, 7.64, 20.97], [6.14, 2.55, 20.97], [8.91, 5.09, 21.14], [5.49, 9.32, 22.39], [7.24, 0.87, 22.39], [9.82, 3.5, 22.63], [8.0, 6.69, 22.63], [5.43, 6.68, 25.33], [7.22, 3.5, 25.24], [9.75, 0.84, 25.44], [7.98, 9.31, 25.49], [6.34, 5.05, 26.78], [8.7, 2.55, 26.84], [9.12, 7.61, 26.86], [6.39, 10.19, 27.17], [9.82, 4.2, 28.28], [8.07, 5.93, 28.32], [5.5, 8.59, 28.68], [7.39, 1.6, 28.59], [7.02, 0.09, 52.96], [8.27, 7.52, 52.99], [8.13, 7.31, 50.14], [7.21, 0.31, 50.14], [7.1, 0.19, 46.89], [8.12, 7.32, 46.89], [8.12, 7.32, 43.86], [7.1, 0.19, 43.86], [7.1, 0.19, 40.83], [8.12, 7.32, 40.83], [8.12, 7.32, 37.8], [7.1, 0.19, 37.8], [6.96, 0.25, 34.65], [8.17, 7.27, 34.62], [7.91, 7.4, 31.75], [7.18, 0.07, 31.77], [9.06, 4.17, 52.96], [0.12, 1.4, 52.99], [10.16, 1.2, 50.14], [9.24, 4.39, 50.14], [9.14, 4.26, 46.89], [10.16, 1.21, 46.89], [10.16, 1.21, 43.86], [9.14, 4.26, 43.86], [9.14, 4.26, 40.83], [10.16, 1.21, 40.83], [10.16, 1.21, 37.8], [9.14, 4.26, 37.8], [8.99, 4.31, 34.64], [0.03, 1.17, 34.59], [9.89, 1.26, 31.74], [9.23, 4.17, 31.76], [2.95, 2.13, 52.96], [4.19, 9.55, 52.99], [4.05, 9.35, 50.14], [3.13, 2.35, 50.14], [3.03, 2.22, 46.89], [4.05, 9.36, 46.89], [4.05, 9.36, 43.86], [3.03, 2.22, 43.86], [3.03, 2.22, 40.83], [4.05, 9.36, 40.83], [4.05, 9.36, 37.8], [3.03, 2.22, 37.8], [2.9, 2.31, 34.65], [4.12, 9.33, 34.65], [3.85, 9.52, 31.77], [3.19, 2.25, 31.77], [4.99, 6.21, 52.96], [6.23, 3.44, 52.99], [6.09, 3.24, 50.14], [5.17, 6.43, 50.14], [5.07, 6.3, 46.89], [6.09, 3.24, 46.89], [6.09, 3.24, 43.86], [5.07, 6.3, 43.86], [5.07, 6.3, 40.83], [6.09, 3.24, 40.83], [6.09, 3.24, 37.8], [5.07, 6.3, 37.8], [4.95, 6.37, 34.62], [6.14, 3.22, 34.64], [5.9, 3.39, 31.75], [5.17, 6.26, 31.7], [0.91, 8.24, 52.96], [2.16, 5.48, 52.99], [2.02, 5.27, 50.14], [1.1, 8.46, 50.14], [0.99, 8.34, 46.89], [2.01, 5.28, 46.89], [2.01, 5.28, 43.86], [0.99, 8.34, 43.86], [0.99, 8.34, 40.83], [2.01, 5.28, 40.83], [2.01, 5.28, 37.8], [0.99, 8.34, 37.8], [0.86, 8.4, 34.65], [2.09, 5.26, 34.65], [1.81, 5.36, 31.79], [1.16, 8.27, 31.8]], "largest_force_eV_per_A": 0.012}, "notes_on_the_results": {"warnings": ["In the slab of PbSe, the elements' potentials have shifted from the bulk's by amounts that differ by 0.31 eV, and their mean places its edges.", "Spin–orbit coupling may close or invert PbSe's gap, so its edges may be out by a few tenths of an eV.", "The comparison with measurements had no search of the whole zone, and took every spin–orbit shift from r²SCAN, so it doesn't test how the edges of GeAsSe and PbSe are found here."]}, "run_times": ["structure search with the learned potential PET-MAD and D3 (176 atoms): 230 s on 16 vCPUs (Intel Xeon).", "r²SCAN+rVV10 potentials and edges of a bulk crystal in our DFT code, 2 runs (2 to 24 atoms): 4 to 32 s each on 16 vCPUs (AMD EPYC, Intel Xeon).", "HSE06 band edges of a bulk crystal in our DFT code (24 atoms): 33 s on 60 vCPUs (Intel Xeon).", "HSE06 band edges of a bulk crystal in our DFT code (2 atoms): 6 s on 16 vCPUs (AMD EPYC).", "r²SCAN+rVV10 relaxation of a slab in our DFT code, 3 runs (80 to 176 atoms): 90 to 715 s each on 16 vCPUs (AMD EPYC).", "r²SCAN+rVV10 single point of a slab in our DFT code, 3 runs (80 to 176 atoms): 59 to 772 s each on 16 vCPUs (AMD EPYC, Intel Xeon).", "HSE06 band edges of GeAsSe, at listed points and over the zone, in our DFT code (24 atoms): 42 s on 16 vCPUs (Intel Xeon).", "HSE06 band edges of PbSe, at listed points and over the zone, in our DFT code (2 atoms): 9 s on 16 vCPUs (Intel Xeon).", "HSE06 band edges of PbSe over the zone, without and with spin–orbit coupling, each started from r²SCAN, in our DFT code (2 atoms): 41 s on 16 vCPUs (Intel Xeon)."]}